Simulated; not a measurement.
{"material": "amorphous As₃₉Ge₇Si₆S₄₈", "family": "chalcogenide glasses", "design": {"Ge": 7, "As": 39, "Sb": 0, "Si": 6, "Ga": 0, "chalcogens": {"S": 100}}, "nominal_atomic_percent": {"As": 39, "Ge": 7, "Si": 6, "S": 48.0}, "method": "One small cell of this glass, which a learned potential quenched from the melt. r²SCAN-D3 in the DFT code relaxed the atoms without spin, in a cell whose volume the potential had set, and HSE06 was run on the result. A gap lies between a cell's highest filled and lowest empty levels at Γ. The gap without tail states leaves about four orbitals per hundred atoms out of each band. The formation energy is from the elements' crystals, with no correction. The quench is many orders of magnitude faster than any real melt's, and the glass has no hydrogen or pores, so a deposited film may be denser or lighter. This composition may crystallise or unmix when it is really melted. In tests r²SCAN-D3 lowered the potential's resting cells by 20 to 75 meV/atom, so the potential's structures are approximate.", "check_against_measurements": "None of these values has been checked against measurements.", "atoms_in_the_cell": {"As": 32, "Ge": 6, "S": 39, "Si": 5}, "shows_crystalline_order": false, "formation_energy_ev_per_atom": -0.155, "r2scan_gap_ev": 0.91, "r2scan_gap_without_tail_states_ev": 2.004, "hse06_gap_ev": 1.313, "hse06_gap_without_tail_states_ev": 2.519, "relaxation": {"converged": true, "steps": 36, "energy_change_ev": -1.917, "largest_force_left_ev_per_angstrom": 0.035}, "structure_from_the_learned_potential": {"cubic_cell_side_angstrom": 13.22, "positions_angstrom": {"As": [[0.926, 9.332, 0.26], [2.985, 8.192, 6.911], [2.789, 10.404, 8.053], [4.814, 1.486, 9.069], [10.541, 11.807, 10.981], [6.423, 8.751, 6.669], [7.874, 2.651, 11.052], [4.975, 7.298, 8.058], [6.131, 10.906, 7.918], [7.228, 0.854, 9.43], [1.274, 11.628, 1.221], [4.464, 9.259, 5.229], [0.309, 9.086, 3.683], [8.711, 5.854, 11.254], [2.159, 12.074, 4.475], [11.683, 9.396, 0.286], [1.211, 12.298, 11.018], [0.681, 5.002, 9.391], [9.438, 0.451, 0.598], [7.553, 5.322, 6.533], [11.085, 11.685, 2.866], [10.996, 9.285, 3.473], [9.564, 12.562, 4.655], [0.828, 9.844, 11.05], [5.73, 3.885, 11.443], [7.41, 1.653, 6.763], [12.324, 13.114, 12.143], [8.929, 11.485, 1.6], [5.033, 5.229, 6.588], [4.172, 11.469, 6.272], [2.772, 5.327, 11.74], [11.376, 6.971, 13.02]], "Ge": [[8.543, 1.974, 2.379], [7.361, 0.866, 12.625], [11.832, 7.794, 6.33], [5.905, 4.378, 3.649], [12.07, 0.77, 8.846], [10.97, 6.717, 8.92]], "S": [[10.707, 5.92, 6.843], [9.943, 1.495, 4.15], [0.929, 0.695, 7.946], [12.84, 2.994, 1.11], [4.864, 3.725, 9.368], [0.921, 3.92, 6.393], [5.519, 0.836, 0.689], [11.799, 5.143, 10.267], [4.582, 10.293, 9.434], [2.887, 2.626, 0.576], [2.604, 12.333, 12.772], [6.452, 6.013, 11.178], [9.119, 7.16, 13.088], [9.031, 7.484, 9.698], [2.962, 11.024, 2.64], [7.712, 12.072, 3.413], [4.842, 6.119, 4.514], [11.653, 9.76, 11.206], [0.66, 10.599, 5.343], [7.958, 4.351, 4.503], [5.154, 1.653, 6.833], [11.887, 1.698, 10.864], [4.765, 2.435, 3.707], [6.943, 12.484, 11.131], [1.449, 5.873, 0.272], [5.934, 4.433, 1.39], [8.08, 3.538, 7.803], [11.241, 2.102, 7.257], [9.542, 3.874, 1.301], [10.426, 9.398, 5.644], [12.49, 8.293, 8.402], [11.535, 4.256, 4.186], [0.274, 1.489, 4.448], [1.815, 6.768, 10.267], [1.83, 4.629, 3.319], [0.296, 7.258, 4.981], [11.814, 6.399, 1.918], [1.562, 3.606, 10.918], [11.11, 11.988, 8.817]], "Si": [[4.795, 2.645, 1.585], [1.477, 4.034, 1.329], [11.43, 4.307, 2.062], [0.034, 1.991, 6.535], [0.329, 3.619, 4.393]]}}, "structure_relaxed_by_dft": {"cubic_cell_side_angstrom": 13.22, "positions_angstrom": {"As": [[1.706, 9.124, 0.027], [3.366, 8.908, 6.57], [3.065, 11.281, 7.308], [4.376, 1.626, 9.382], [10.68, 11.664, 12.128], [6.839, 9.797, 6.607], [8.12, 2.029, 10.432], [5.324, 8.232, 7.884], [6.555, 11.288, 8.718], [6.696, 0.783, 8.874], [1.726, 11.438, 0.961], [5.049, 9.718, 4.894], [0.5, 9.58, 3.356], [9.347, 5.958, 11.005], [2.603, 12.495, 3.975], [12.442, 8.977, 0.221], [1.326, 12.328, 10.932], [1.331, 5.07, 9.586], [9.294, 0.154, 0.403], [7.544, 5.619, 6.436], [10.733, 11.76, 2.65], [11.212, 9.464, 3.395], [9.074, 12.381, 4.443], [1.23, 9.808, 10.927], [6.596, 3.786, 11.467], [6.525, 1.997, 6.674], [12.63, 0.006, 12.285], [8.653, 11.194, 1.368], [5.082, 5.957, 6.811], [4.569, 12.059, 5.496], [2.872, 4.825, 12.356], [11.742, 6.58, 0.002]], "Ge": [[8.239, 1.804, 2.2], [7.355, 0.46, 12.186], [12.369, 8.034, 6.119], [5.584, 4.633, 3.62], [11.245, 0.238, 9.18], [11.603, 6.84, 8.668]], "S": [[11.365, 6.114, 6.583], [9.223, 1.377, 4.222], [13.02, 12.737, 7.977], [12.609, 2.842, 1.353], [4.928, 3.752, 9.968], [0.082, 3.014, 6.944], [5.37, 1.418, 0.0], [12.335, 5.327, 10.096], [4.382, 11.397, 9.142], [2.618, 2.347, 0.988], [2.878, 12.41, 12.517], [7.129, 5.885, 10.652], [9.596, 7.287, 12.837], [9.599, 7.508, 9.358], [3.48, 11.202, 2.374], [7.313, 11.8, 3.122], [4.309, 6.112, 4.679], [12.236, 9.334, 11.194], [0.989, 11.086, 4.929], [7.677, 4.975, 4.299], [4.249, 2.138, 7.155], [11.901, 1.556, 10.836], [5.03, 2.429, 3.59], [6.496, 11.842, 11.574], [1.589, 5.617, 0.929], [5.337, 4.831, 1.407], [7.618, 3.705, 7.65], [10.322, 1.28, 7.441], [9.296, 3.756, 1.389], [10.985, 9.699, 5.633], [13.104, 8.444, 8.196], [11.145, 3.942, 4.396], [12.712, 0.853, 4.643], [2.413, 6.553, 10.917], [1.497, 3.896, 3.996], [0.672, 7.677, 4.543], [11.596, 6.22, 2.222], [1.489, 3.463, 11.185], [9.893, 11.931, 10.052]], "Si": [[4.707, 2.774, 1.487], [1.255, 3.752, 1.875], [11.159, 4.138, 2.273], [12.355, 1.099, 6.725], [12.989, 2.981, 4.827]]}}, "run_times": ["a learned potential's quench at 0.5 K/ps in LAMMPS, 4 melts to a run, 4 runs (400 atoms): 5,523 to 6,563 s each on 4 vCPUs (AMD EPYC).", "a learned potential's quench of 6 small cells in LAMMPS (82 atoms): 265 s on 4 vCPUs (AMD EPYC).", "r²SCAN-D3 relaxation, 6 runs (81 to 83 atoms): 211 to 377 s each on 16 vCPUs (Intel Xeon).", "r²SCAN-D3 single point, 6 runs (81 to 83 atoms): 10 to 21 s each on 16 vCPUs (Intel Xeon).", "HSE06 single point, 6 runs (81 to 83 atoms): 28 to 64 s each on 16 vCPUs (Intel Xeon)."]}